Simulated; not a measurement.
{"formula": "SrSAt", "space_group": "C2/m", "property": "orbital make-up of the electronic states", "method": {"name": "r²SCAN+rVV10, with Löwdin's projections of the states", "program": "our DFT code", "known_error": "In our tests on 61 crystals, our DFT code and VASP agreed within 0.05 eV on a centre and 1 point on a share nine times in ten, but another choice of orbitals often changes a share by 10 to 60% of itself, and typically moves a centre by 0.1 eV, or by 0.3 for an early metal's d and 0.7 for a metal's p."}, "notes": ["Our DFT code projects the states on free atoms' orbitals, made orthogonal by Löwdin's method, and our own script averages over energy, so counts and shares are approximate.", "A shell's centre is the mean energy of the middle 80% of its filled states, over all its element's atoms, and its marks are the means around their 10% and 90% points. Its count includes its share of the bonds, so a formally empty shell has one too.", "Energies are from the valence-band top, and states are counted down to −17 eV. A shell may have gaps between its marks, so its centre is a mean and needn't be a level. Weight in a distant band can pull a mark far out, and the centre too.", "The shares of the highest filled and the lowest empty state are means over any states that are degenerate with them. Those within 0.3 eV can differ, since a flatter band nearby can outweigh that state.", "The rest of the states lies in shells that aren't named, such as most elements' outer s, or in no orbital, as between the atoms. Most metals' empty p shells aren't projected on, so their neighbours' counts and shares take in part of that weight.", "The empty d shell of Sr is projected on for the shares, and not for the counts.", "The d shell of Sr is wide enough to take in part of the neighbours' states, so its weight in the filled states can be too high.", "These states are calculated without spin–orbit coupling, which would split At 6p.", "The remaining notes are on the crystal's structure and ground state.", "Nearly all the compounds of At from which the hull is built are copies of like elements' compounds, so a missing competing phase is likelier than usual.", "Spin–orbit coupling, left out unless a result names it, is strong in At. In our r²SCAN tests it raised four astatides' formation energies by 0.2 eV per At atom, lowered KAtF₄'s by as much, and narrowed the astatides' gaps by up to 0.9 eV.", "The gap in r²SCAN+rVV10 is typically 20 to 30% too narrow, by our tests.", "With spin–orbit coupling a gap in r²SCAN+rVV10 is usually too narrow, so it needn't be nearer the real one than the gap without."], "values": {"filled_shells": {"S 3p": {"electrons_per_atom": 4.9, "centre_eV": -2.44, "lower_mark_eV": -5.2, "upper_mark_eV": -0.3}, "At 6p": {"electrons_per_atom": 5.7, "centre_eV": -1.07, "lower_mark_eV": -1.8, "upper_mark_eV": -0.4}}, "shares_within_0.3_eV_of_the_valence_band_top_percent": {"S 3p": 52, "At 6p": 41, "Sr 4d": 6, "the rest": 2}, "shares_within_0.3_eV_of_the_conduction_band_bottom_percent": {"S 3p": 52, "Sr 4d": 21, "At 6p": 11, "the rest": 16}, "shares_of_the_highest_filled_state_percent": {"At 6p": 48, "S 3p": 46, "Sr 4d": 4, "the rest": 1}, "shares_of_the_lowest_empty_state_percent": {"S 3p": 44, "Sr 4d": 20, "At 6p": 11, "the rest": 25}}, "structure": {"cell": {"a": 7.789, "b": 5.206, "c": 11.252, "beta": 104.46}, "sites": [["Sr", "4i", 0.1681, 0, 0.3247], ["S", "4i", 0.4377, 0, 0.5747], ["At", "4i", 0.2568, 0, 0.8482]], "relaxed_in": "r²SCAN+rVV10", "starting_structure": "a guess, made by putting other elements into another crystal's structure, with its cell estimated from like compounds, by learned potentials and a fit to DFT's volumes"}, "ground_state": {"method": "r²SCAN+rVV10", "program": "our DFT code", "energy_above_hull_meV_per_atom": 27, "magnetic_order": "none"}, "run_times": {"this_property": ["Our DFT code, r²SCAN+rVV10 single point with density of states, 2 runs (6 atoms, 108 k-points, 845-point k-mesh for the density of states): 9 to 24 s each on 16 vCPUs.", "Of these, the runs added for the analysis of the shells (methods run: r²SCAN+rVV10) used 2.4 vCPU-minutes.", "Of these, the runs added for the analysis of the band edges (methods run: r²SCAN+rVV10) used 6.4 vCPU-minutes.", "A calculation may also rest on runs that weren't added for it."]}}